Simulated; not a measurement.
{"formula": "CmH2I", "space_group": "R-3m", "property": "Bader charges", "method": {"name": "r²SCAN+rVV10, with Bader's analysis of the density", "program": "our DFT code", "known_error": "In our tests on over 100 crystals, our DFT code's and VASP's mean charges of an element differed by 0.01 e in the median, and by about 0.3 e at most, in perchlorates, where our DFT code's match a calculation with all the electrons."}, "notes": ["A Bader charge is not an oxidation state: in a salt it's usually smaller, and in an alloy it also counts how the atoms share the space.", "Our own script averages the atoms' charges, and gives any maximum of the density on a bond between two like atoms of a non-metal or metalloid to those atoms.", "The values leave out spin–orbit coupling.", "The remaining notes are on the crystal's structure and ground state.", "Nearly all the compounds of Cm from which the hull is built are copies of like elements' compounds, so a missing competing phase is likelier than usual.", "The gap in r²SCAN+rVV10 is typically 20 to 30% too narrow, by our tests.", "r²SCAN+rVV10 can choose the wrong magnetic order, or give one to a crystal that really has none."], "structure": {"cell": {"a": 3.925, "c": 33.4}, "sites": [["Cm", "6c", 0, 0, 0.1183], ["H", "6c", 0, 0, 0.1864], ["H", "6c", 0, 0, 0.4567], ["I", "6c", 0, 0, 0.2808]], "relaxed_in": "r²SCAN+rVV10", "starting_structure": "a guess, made by putting other elements into another crystal's structure, with its cell estimated from like compounds, by learned potentials and a fit to DFT's volumes"}, "values": {"mean_charges_e": {"Cm": 1.76, "H": -0.6, "I": -0.55}, "mean_basin_volumes_Å3": {"Cm": 18.8, "H": 7.9, "I": 39.7}}, "ground_state": {"method": "r²SCAN+rVV10", "program": "our DFT code", "energy_above_hull_meV_per_atom": 0, "magnetic_order": "antiferromagnetic"}, "run_times": {"this_property": ["Our DFT code, r²SCAN+rVV10 single point with Bader charges (16 atoms, 196 k-points, spin-polarised): 34 s on 16 vCPUs (Intel Xeon)."]}}